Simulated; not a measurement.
{"formula": "GdSb3O9", "space_group": "P2_1/m", "property": "orbital make-up of the electronic states", "method": {"name": "r²SCAN, with Löwdin's projections of the states", "program": "our DFT code", "known_error": "In our tests on 61 crystals, our DFT code and VASP agreed within 0.05 eV on a centre and 1 point on a share nine times in ten, but another choice of orbitals often changes a share by 10 to 60% of itself, and typically moves a centre by 0.1 eV, or by 0.3 for an early metal's d and 0.7 for a metal's p."}, "notes": ["Our DFT code projects the states on free atoms' orbitals, made orthogonal by Löwdin's method, and our own script averages over energy, so counts and shares are approximate.", "A shell's centre is the mean energy of the middle 80% of its filled states, over all its element's atoms, and its marks are the means around their 10% and 90% points. Its count includes its share of the bonds, so a formally empty shell has one too.", "What a shell has below the lowest energy that is counted, as in the 2s bands of N, O and F, is left out, so its count can be short.", "r²SCAN puts Gd's filled 4f states about 3 eV too high, and its empty ones too low.", "Energies are from the valence-band top, and states are counted down to −12 eV, or −17 for Sb 5s. A shell may have gaps between its marks, so its centre is a mean and needn't be a level. Weight in a distant band can pull a mark far out, and the centre too.", "The shares of the highest filled and the lowest empty state are means over any states that are degenerate with them. Those within 0.3 eV can differ, since a flatter band nearby can outweigh that state.", "The rest of the states lies in shells that aren't named, such as most elements' outer s, or in no orbital, as between the atoms. Most metals' empty p shells aren't projected on, so their neighbours' counts and shares take in part of that weight.", "The d shell of Gd is wide enough to take in part of the neighbours' states, so its weight in the filled states can be too high.", "These states are calculated without spin–orbit coupling, which would split Gd 4f and Sb 5p.", "The remaining notes are on the crystal's structure and ground state.", "The gap in r²SCAN is typically 20 to 30% too narrow, by our tests.", "r²SCAN can choose the wrong magnetic order, or give one to a crystal that really has none."], "values": {"filled_shells": {"Gd 5d": {"electrons_per_atom": 1.1, "centre_eV": -3.34, "lower_mark_eV": -6.0, "upper_mark_eV": -1.7}, "Gd 4f": {"electrons_per_atom": 7.1, "centre_eV": -2.95, "lower_mark_eV": -3.3, "upper_mark_eV": -2.4}, "Sb 5s": {"electrons_per_atom": 0.7, "centre_eV": -8.43, "lower_mark_eV": -10.0, "upper_mark_eV": -5.0}, "Sb 5p": {"electrons_per_atom": 1.1, "centre_eV": -4.96, "lower_mark_eV": -7.2, "upper_mark_eV": -2.6}, "O 2p": {"electrons_per_atom": 5.0, "centre_eV": -2.61, "lower_mark_eV": -6.3, "upper_mark_eV": -0.6}}, "shares_within_0.3_eV_of_the_valence_band_top_percent": {"O 2p": 97, "Sb 5p": 1, "the rest": 2}, "shares_within_0.3_eV_of_the_conduction_band_bottom_percent": {"Sb 5s": 38, "O 2p": 33, "Gd 5d": 1, "Sb 5p": 1, "the rest": 27}, "shares_of_the_highest_filled_state_percent": {"O 2p": 97, "the rest": 2}, "shares_of_the_lowest_empty_state_percent": {"Sb 5s": 38, "O 2p": 31, "Gd 5d": 1, "the rest": 30}}, "structure": {"cell": {"a": 5.375, "b": 7.443, "c": 8.075, "beta": 93.67}, "sites": [["Gd", "2e", 0.0333, 0.25, 0.4356], ["Sb", "2a", 0, 0, 0], ["Sb", "4f", 0.471, 0.0051, 0.699], ["O", "2e", 0.112, 0.25, 0.987], ["O", "2e", 0.3435, 0.25, 0.658], ["O", "2e", 0.4153, 0.25, 0.309], ["O", "4f", 0.1469, 0.5586, 0.7806], ["O", "4f", 0.2663, 0.5392, 0.4719], ["O", "4f", 0.3198, 0.5648, 0.114]], "relaxed_in": "r²SCAN", "starting_structure": "a guess, made by putting other elements into another crystal's structure, and relaxing or resizing it with learned potentials"}, "ground_state": {"method": "r²SCAN", "program": "our DFT code", "energy_above_hull_meV_per_atom": 0, "magnetic_order": "antiferromagnetic"}, "run_times": {"this_property": ["Our DFT code, r²SCAN single point with density of states (26 atoms, 60 k-points, 616-point k-mesh for the density of states, spin-polarised): 7.0 min on 16 vCPUs (Intel Xeon)."]}}